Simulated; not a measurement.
{"reaction": "Sn(CH3)4 + H → Sn(CH2)(CH3)3 + H2", "what": "Abstraction in the gas: H takes H from C.", "about": "One reaction of two uncharged molecules in the gas. The first is a precursor for atomic layer or chemical vapour deposition, a fragment of one or the product of its earlier exchanges, and the other a co-reactant, etchant, by-product or radical that it may meet. Such reactions run where doses overlap, and are only analogues of those on a surface. The reaction was listed by rule, so the same pair may react faster in another way, and its molecules may never have been made. Each is taken as a monomer, though some, such as BH3 and many of Al's, dimerise. Formulas show which atoms are joined, and no multiple bonds.", "method": {"program": "PySCF 2.15.1, in Gaussian basis sets with density fitting. Elements beyond Kr have scalar-relativistic core potentials, and lighter ones no relativity.", "search": "The learned potential OrbMol-v2 searched each molecule's shapes, conformers and spins. It sought the path from random guesses with the bonds half made, and by drawing the free molecules together, and followed each saddle down on both sides. Isomers of one complex are taken to interconvert freely.", "structures": "The lowest few forms of each molecule and the lowest path's saddles were relaxed in ωB97X-D3(BJ), in def2-TZVP with def2-SVP on C and H. So were that path's intermediates, and the reactants' complex and the deepest one where the potential binds them by over 34 kJ/mol, in one whole spin. That functional also gave the harmonic vibrations (by finite differences), the dipoles, the Mayer bond orders and the Hirshfeld charges, whose free atoms are spherical, spin-restricted Hartree–Fock ones.", "energies": "Single points on those structures in def2-TZVPD, with no counterpoise correction. ωB97M-V is the main method, and each molecule has the spin that is lowest in it. Open shells are unrestricted, and so is a singlet saddle, pair's complex or molecule with a partly filled d shell, where ωB97X-D3(BJ) finds that lower. Those states were tested for stability only in that functional, from which the others start. The d⁰ molecules of Cr, Ru and Os were tested too, unless a doubt says otherwise, but are taken as open shells only where all four functionals prefer that by 8 kJ/mol or more, since exact exchange favours it. Other singlet molecules are restricted and untested. r²SCAN has no exact exchange, and usually puts barriers too low. Spin–orbit coupling is left out, but for the levels of free O, OH and halogen atoms, which are from separate first-order PBE0 runs in our DFT code.", "CCSD(T)": "On restricted Hartree–Fock orbitals with a frozen core, in def2-TZVPP, plus MP2's change on going to def2-QZVPP. It isn't extrapolated to a complete basis. Transition metals' outer s and p shells, and the d shells of Ga to Br and In to I, are correlated in these valence bases with no counterpoise correction, which overbinds their saddles and complexes (by up to 26 kJ/mol, or 39%, in a few tests in MP2).", "thermal_terms": "Ideal gases at 1 bar, of rigid rotors with unscaled harmonic vibrations, each in one conformer. The entropy of modes under about 100 cm⁻¹ is damped by Grimme's formula. All the methods share these terms.", "rates": "Transition-state theory from the free reactants over each saddle, with Eckart's tunnelling. That is in series with their meeting, as hard spheres 5 Å across, and with the products' parting, by detailed balance with such a meeting (or for a single product, with its falling apart at kT/h). They're forward rates, in the limit of high pressure, with any complex in a steady state. An error of 10 kJ/mol changes one eightfold at 300 °C. The shared entropies' error can be tenfold too, and isn't in the spread."}, "known_errors": ["Against measurements on small molecules, ωB97M-V missed three of our five marks. Its reaction enthalpies are off by 7 kJ/mol on average (8%) in 27 cases with no transition metal, which passed, and by 20 (24%) in 14 with one, which missed. Its 16 rates of abstraction are off threefold on average, which passed. Its 12 other rates are off twentyfold, and their changes between like cases by 106%, which missed. The worst are its only two of transition metals: Ti(NMe2)4 with NH3 is ten million times too slow, for no known reason, and Fe(CO)4 with H2, which changes spin, 20,000 times too fast. Its 20 activation energies are off by 7 kJ/mol (42%), which missed. In that order CCSD(T), which lacks that Ti case, is off by 6%, 16%, elevenfold, eightfold and 21%. Four more cases have no calculated rate. Nearly all the rates are of silanes and germanes, and none is of Mo, W, Ru, Rh or Ir, nor of an exchange between centres, a silylation, an addition to an oxo or a transfer of O.", "In 47 random cases with a rate, most of them small, a separate search from other random starts gave one over ten times higher in 1 (2%), by 300,000 times, and over ten times lower in 2.", "DFT refines only the potential's lowest saddle for a stage, unless that fails. "], "molecules": {"Sn(CH3)4": {"spin": "singlet", "reacting_bonds": ["C–H 1.10 Å, order 0.95"], "charges_e": ["Sn +0.52", "C -0.26"], "dipole_D": 0.0, "symmetry_number": 12}, "H": {"spin": "doublet", "dipole_D": 0.0, "symmetry_number": 1}, "Sn(CH2)(CH3)3": {"spin": "doublet", "charges_e": ["Sn +0.51"], "dipole_D": 0.2, "symmetry_number": 1}, "H2": {"spin": "singlet", "reacting_bonds": ["H–H 0.76 Å, order 1.00"], "dipole_D": 0.0, "symmetry_number": 2}}, "reaction_enthalpy_at_298_K_kJ_mol": {"ωB97M-V": -1.4, "PW6B95-D3(BJ)": -3.7, "PBE0-D3(BJ)": 1.2, "r²SCAN-D4": -18.7, "CCSD(T)": -7.3, "range": "19.9 kJ/mol, of values near zero", "signs": "too near zero to tell"}, "of_which_zero_point_kJ_mol": -10.0, "reaction_entropy_at_298_K_J_mol_K": 50.4, "ωB97M-V_reaction_free_energy_at_1_bar_kJ_mol": {"100 °C": -20.1, "200 °C": -25.2, "300 °C": -30.4, "400 °C": -35.6}, "paths": [{"whole_spin": "doublet", "tries": 160, "path": "The lowest found. A lower one may exist.", "stages": [{"saddle_between": "the reactants' complex and the products' complex, by descents on the potential, whose saddle is like this one", "imaginary_mode_cm-1": "1412i", "enthalpy_over_the_free_reactants_at_298_K_kJ_mol": {"ωB97M-V": 39.1, "PW6B95-D3(BJ)": 30.6, "PBE0-D3(BJ)": 26.8, "r²SCAN-D4": 10.5, "CCSD(T)": 38.8, "range": "28.6 kJ/mol, 98% of their mean size", "signs": "agree"}, "of_which_zero_point_kJ_mol": -5.8, "entropy_at_298_K_J_mol_K": -76.5, "parting": ["C–H 1.38 Å, order 0.44"], "forming": ["H–H 0.93 Å, order 0.53"], "charge_on_the_first_reactants_atoms_e": 0.03, "spin_on_them": 0.6, "structure_Å": "Sn 0.00 0.00 0.00; C 0.12 1.57 -1.43; H -0.20 1.34 -2.46; H 1.02 2.20 -1.42; H -0.85 2.47 -1.03; C -1.97 -0.81 -0.08; H -2.08 -1.65 0.63; H -2.20 -1.17 -1.09; H -2.71 -0.04 0.19; C 0.39 0.83 1.92; H 0.31 0.07 2.71; H 1.40 1.26 1.96; H -0.33 1.63 2.15; C 1.43 -1.52 -0.45; H 1.25 -1.94 -1.45; H 2.45 -1.11 -0.42; H 1.37 -2.33 0.28; H -1.50 3.11 -0.81"}]}], "rates": {"°C": [100, 200, 300, 400], "log10_rate_constant_cm3_per_molecule_and_s": {"ωB97M-V": [-15.3, -14.2, -13.5, -12.9], "PW6B95-D3(BJ)": [-14.1, -13.3, -12.7, -12.2], "PBE0-D3(BJ)": [-13.6, -12.9, -12.3, -11.9], "r²SCAN-D4": [-11.4, -11.1, -10.9, -10.7], "CCSD(T)": [-15.2, -14.2, -13.4, -12.9], "range": [3.9, 3.1, 2.6, 2.2]}, "ωB97M-V_log10_chance_per_collision": [-6.6, -5.6, -4.9, -4.4], "ωB97M-V_limited_at_300_°C_by": "a saddle", "ωB97M-V_tunnelling_factor_at_the_highest_saddle": [4.1, 2.3, 1.8, 1.5]}, "run_times": ["search over shapes, conformers and spins, with the learned potential OrbMol-v2, 3 runs (2 to 17 atoms): 12 to 54 s each on 4 vCPUs (AMD EPYC, Intel Xeon).", "ωB97X-D3(BJ) relaxations and vibrations, and single points in four functionals, in PySCF, 2 runs (16 to 17 atoms): 384 to 560 s each on 8 vCPUs (AMD EPYC).", "ωB97X-D3(BJ) relaxations and vibrations, and single points in four functionals, in PySCF, 2 runs (1 to 2 atoms): 3 to 8 s each on 4 vCPUs (AMD EPYC).", "search for a reaction's path, with the learned potential OrbMol-v2, 2 runs (18 atoms): 374 to 467 s each on 16 vCPUs (AMD EPYC).", "ωB97X-D3(BJ) saddle search and vibrations, and single points in four functionals, in PySCF (18 atoms): 631 s on 8 vCPUs (AMD EPYC).", "CCSD(T) in a triple-zeta basis, and MP2 in that and a quadruple-zeta one, in PySCF, 2 runs (16 to 18 atoms): 7,932 to 10,534 s each on 32 vCPUs (AMD EPYC, Intel Xeon).", "CCSD(T) in a triple-zeta basis, and MP2 in that and a quadruple-zeta one, in PySCF (17 atoms): 1,463 s on 16 vCPUs (AMD EPYC).", "CCSD(T) in a triple-zeta basis, and MP2 in that and a quadruple-zeta one, in PySCF, 2 runs (1 to 2 atoms): 2 to 4 s each on 4 vCPUs (AMD EPYC)."]}